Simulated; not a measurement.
{"title": "Ni dissolved in NbO-type WN", "series": ["Guests in NbO-type WN, between the sites", "Guests in NbO-type WN, on the N site", "Guests in NbO-type WN, on the W site", "Ni in conducting nitrides, between the sites", "Ni in conducting nitrides, on a metal's site", "Ni in conducting nitrides, on a non-metal's site"], "method": "Plane-wave PAW DFT in our DFT code, in a neutral periodic cell of the ideal crystal, of fixed size, at 0 K, with no zero-point energy or spin–orbit coupling. The learned potentials PET-MAD-S 1.6 and PET-OMat-S 1.0 proposed starting structures, and give none of the values. r²SCAN relaxed them with quicker settings: a 2×2×2 k-mesh, a smearing of 0.2 eV, coarser grids, larger cores for a host's late metals, and plane waves that fade out around 390 eV. r²SCAN's energies are single points at those structures, on a 6×6×6 mesh (interpolated from a coarser one) with that cutoff at 510 eV and a search for lower electronic and magnetic states, and are extrapolated from a smearing of 0.1 eV to none. PBEsol, RPBE and optB86b-vdW gave single points on the coarse mesh, with spin only where r²SCAN has moments and with those structures stretched to each one's own lattice, and take r²SCAN's correction for the mesh.", "definitions": "A solution energy is that of putting one guest atom in the crystal, and is positive where that costs energy. The guest comes from face-centred cubic Ni, whose atoms' moments, in μB, are 0.7 in r²SCAN, 0.6 in PBEsol, 0.7 in RPBE and 0.6 in optB86b-vdW. A removed host atom goes to a reservoir at either of two limits. Each is where the host meets that pure element (body-centred cubic W; N₂ gas) or, if that comes first, where the other element's vacancies cost nothing. Each method has its own limits, which are named as in r²SCAN. These are outer bounds, which ignore antisites, the host's other compounds and any that the guest would form. A relaxation volume is by how much the defect would swell a free crystal, from the cell's pressure. The strain energy is roughly what that swelling would take off the solution energy, and hasn't been taken off. A route's highest saddle includes the making of any vacancy, and so is its activation energy in equilibrium, along its easiest direction. Routes and sites that aren't listed aren't compared, and may be lower.", "known_errors": "These solution energies haven't been checked against measurements. Interstitials' barriers in compounds haven't been checked against measurements. In tests, a final mesh 1.6 times as dense moved 9 solution energies by 0.03 eV on average (0.9% of their size, and 0.06 eV at most). Cells of twice the size moved 15 solution energies by 0.05 eV on average (1.4% of their size, and 0.19 eV at most). VASP in our DFT code's place moved 9 solution energies by 0.01 eV on average (0.3% of their size, and 0.03 eV at most).", "doubts": ["Some of these results are doubtful; see the notes after them."], "host": {"name": "NbO-type WN", "structure": "NbO type, which is rock salt with ordered vacancies on a quarter of both sites", "space_group": "Pm-3m (221)", "r²SCAN lattice constants, Å": [4.101, 4.101, 4.101], "r²SCAN bulk modulus, GPa": 371, "supercell": "96 sites, at least 11.6 Å from their images", "formation energy, eV per atom": {"r²SCAN": -0.48, "PBEsol": -0.55, "RPBE": -0.24, "optB86b-vdW": -0.54}, "r²SCAN mean Bader charges, e": {"W": 1.51, "N": -1.51}, "r²SCAN chemical potentials, in eV from the pure elements'": {"W-rich": {"W": 0.0, "N": -0.96}, "N-rich": {"W": -0.96, "N": 0.0}}}, "sites": {"on the W site": {"solution energy, eV": {"against pure W": {"r²SCAN": 2.27, "PBEsol": 2.58, "RPBE": 2.31, "optB86b-vdW": 2.48}, "W-rich": {"r²SCAN": 2.27, "PBEsol": 2.58, "RPBE": 2.31, "optB86b-vdW": 2.48}, "N-rich": {"r²SCAN": 1.31, "PBEsol": 1.48, "RPBE": 1.84, "optB86b-vdW": 1.39}}, "agreement": "r²SCAN, PBEsol, RPBE and optB86b-vdW put its value against pure W from 2.27 to 2.58 eV, a spread of 14% of r²SCAN's value.", "in r²SCAN": {"guest's nearest atoms' distances, Å": {"N": [2.05, 2.05, 2.06, 2.06]}, "guest's Bader charge, e": 0.66, "guest's Bader volume, Å³": 9.8, "guest's moment, μB": 0.91, "relaxation volume, Å³": -2.9, "those distances in the perfect crystal, Å": {"N": [2.05, 2.05, 2.05, 2.05]}, "guest's distance from the site, Å": 0.0, "largest move of a host atom, Å": 0.07, "strain energy of the fixed cell, eV": 0.01, "atoms around the guest (x y z from it, Å)": "N 2.05 0.00 0.00; N -2.05 0.00 0.00; N 0.00 0.00 2.06; N 0.00 0.00 -2.06; W -2.07 -1.99 0.00; W 2.07 -1.99 0.00; W -2.08 1.99 0.00; W 2.07 1.99 0.00; W 0.00 2.00 2.09; W 0.00 2.00 -2.09; W 0.00 -2.00 2.09; W 0.00 -2.00 -2.09"}}, "on the N site": {"solution energy, eV": {"against pure N": {"r²SCAN": 2.96, "PBEsol": 2.96, "RPBE": 2.43, "optB86b-vdW": 2.97}, "W-rich": {"r²SCAN": 2.0, "PBEsol": 1.87, "RPBE": 1.95, "optB86b-vdW": 1.89}, "N-rich": {"r²SCAN": 2.96, "PBEsol": 2.96, "RPBE": 2.43, "optB86b-vdW": 2.97}}, "agreement": "r²SCAN, PBEsol, RPBE and optB86b-vdW put its value against pure N from 2.43 to 2.97 eV, a spread of 18% of r²SCAN's value.", "in r²SCAN": {"guest's nearest atoms' distances, Å": {"N": [2.24, 2.24, 2.24, 2.24], "W": [2.48, 2.48, 2.48, 2.48]}, "guest's Bader charge, e": -0.12, "guest's Bader volume, Å³": 11.4, "guest's moment, μB": 0.0, "relaxation volume, Å³": 4.5, "those distances in the perfect crystal, Å": {"W": [2.05, 2.05, 2.05, 2.05]}, "guest's distance from the site, Å": 1.13, "largest move of a host atom, Å": 0.14, "strain energy of the fixed cell, eV": 0.02, "atoms around the guest (x y z from it, Å)": "N 0.00 2.04 -0.92; N 2.04 0.00 -0.92; N -2.05 0.00 -0.92; N 0.00 -2.05 -0.92; W 0.00 2.17 1.21; W 2.17 0.00 1.21; W -2.17 0.00 1.21; W 0.00 -2.17 1.21; N 0.00 0.00 -2.98; W 2.06 2.05 -0.90; W -2.06 2.06 -0.90; W 2.06 -2.06 -0.90; W -2.06 -2.06 -0.90"}}, "added, as an interstitial": {"solution energy, eV": {"r²SCAN": 1.12, "PBEsol": 1.64, "RPBE": 1.8, "optB86b-vdW": 1.64}, "agreement": "r²SCAN, PBEsol, RPBE and optB86b-vdW put it from 1.12 to 1.80 eV, a spread of 61% of r²SCAN's value.", "in r²SCAN": {"form": "The guest lies off the sites, 2.05 Å from the nearest.", "guest's nearest atoms' distances, Å": {"N": [2.05, 2.05, 2.05, 2.05, 2.05, 2.05]}, "guest's Bader charge, e": 1.04, "guest's Bader volume, Å³": 7.4, "guest's moment, μB": 1.35, "relaxation volume, Å³": 6.7, "atoms around the guest (x y z from it, Å)": "N -2.05 0.00 0.00; N 2.05 0.00 0.00; N 0.00 -2.05 0.00; N 0.00 2.05 0.00; N 0.00 0.00 -2.05; N 0.00 0.00 2.05; W -2.05 0.00 -2.10; W 0.00 2.05 2.10; W 2.05 0.00 -2.10; W 0.00 -2.05 2.10; W -2.09 -2.10 0.00; W -2.09 2.10 0.00; W 2.10 -2.10 0.00; W 2.10 2.10 0.00; W 0.00 2.14 -2.09; W -2.14 0.00 2.09; W 0.00 -2.14 -2.09; W 2.14 0.00 2.09", "strain energy of the fixed cell, eV": 0.05}}}, "compared": {"W-rich": {"lowest of these sites": {"r²SCAN": "interstitial", "PBEsol": "interstitial", "RPBE": "interstitial", "optB86b-vdW": "interstitial"}, "each route's highest saddle over the guest on its lowest site, eV": {"as an interstitial": {"r²SCAN": 5.95, "PBEsol": 5.44, "RPBE": 5.2, "optB86b-vdW": 5.34}}}, "N-rich": {"lowest of these sites": {"r²SCAN": "interstitial", "PBEsol": "W site", "RPBE": "interstitial", "optB86b-vdW": "W site"}, "each route's highest saddle over the guest on its lowest site, eV": {"as an interstitial": {"r²SCAN": 5.95, "PBEsol": 5.6, "RPBE": 5.2, "optB86b-vdW": 5.59}}}}, "notes_on_the_results": {"doubts": ["The route as an interstitial has doubts, which its own record lists."]}, "run_times": ["r²SCAN relaxation of the perfect supercell, in our DFT code (96 atoms): 46 s on 16 vCPUs (AMD EPYC).", "r²SCAN single points at the full cutoff, on the fine mesh with a search for lower electronic states, and on the coarse mesh, in our DFT code, 5 runs (96 to 97 atoms): 531 to 2,751 s each on 16 vCPUs (AMD EPYC, Intel Xeon).", "single points in PBEsol, RPBE, optB86b-vdW, in our DFT code, 4 runs (96 to 97 atoms): 85 to 1,402 s each on 8 vCPUs (AMD EPYC, Intel Xeon).", "relaxations of a reference crystal or molecule in each functional, in our DFT code, 8 runs (1 to 6 atoms): 7 to 18 s each on 8 vCPUs (AMD EPYC).", "a search for single sites' forms with the learned potential PET-OMat-S 1.0, which only proposes structures, 2 runs (96 atoms): 62 to 128 s each on 4 vCPUs (AMD EPYC).", "r²SCAN relaxations of one site, in our DFT code, 2 runs (96 atoms): 132 to 211 s each on 8 vCPUs (AMD EPYC).", "a search for forms and paths with the learned potential PET-OMat-S 1.0, which only proposes structures, 2 runs (97 atoms): 1,101 to 1,240 s each on 8 vCPUs (AMD EPYC).", "a stretch of the search for the lowest path, which is many r²SCAN relaxations and elastic bands, in our DFT code, 10 runs (97 atoms): 1,904 to 11,420 s each on 16 vCPUs (AMD EPYC, Intel Xeon).", "a search for forms and paths with the learned potential PET-MAD-S 1.6, which only proposes structures (97 atoms): 4,266 s on 8 vCPUs (AMD EPYC).", "single points in HSE06, in our DFT code (97 atoms): 55 s on one H100."]}